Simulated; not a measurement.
{"title": "Ordered monolayers of R–SH (R = undec-10-enyl) on bare Ni(111)", "method": "Plane-wave PAW DFT in VASP 6.6.1, at 0 K with no vibrations. rev-vdW-DF2 relaxed the structures, and r²SCAN+rVV10, optB88-vdW and BEEF-vdW are single points on those. The three vdW-DFs use VASP's recommended PAW datasets at 500 eV, and r²SCAN+rVV10 harder ones at 600 eV. The single points have real-space projectors, a dipole correction and on a metal a finer mesh of k-points than the relaxations. Smearing is Gaussian, of 0.15 eV on a metal and otherwise 0.03, and energies are extrapolated to none. At each density, rigid molecules with extended chains were packed from random starts, the learned potential PET-MAD-S with D3 relaxed and varied the best of those, and DFT relaxed the lowest few. The free molecule is the lowest of up to four conformers, with its chain extended. The face is a ferromagnet, with collinear spins.", "known_errors": "This kind of calculation missed our marks against measured monolayers, each of which was compared at its measured density, or else at the one with the lowest energy per molecule. For 33 layers the change of work function was off by 0.5 to 0.6 eV (69 to 87%, by the functional), mostly too negative, which is about as poor as guessing one value. Only 8 of those were measured from a clean face, and there rev-vdW-DF2 was off by 0.4 eV (56%). The tilts of 22 were off by 23° (109%), mostly too large. The thicknesses of 13 were off by 18%, and the densities of 18 by 19%, both mostly too small. The energies are unchecked. A second, harder search of 55 random layers found a packing over 0.1 eV lower for 3 of them, by up to 0.3 eV (16%). It moved their changes of work function, which depend strongly on the packing, by about 0.14 eV (12%) on average, and by up to 1.6 eV. Finer k-points moved 16 layers' energies by at most 0.02 eV (0.3% on average). The layer is a perfect crystal with at most three molecules in its cell, on a flat face. So small a cell can space the heads unevenly, which overstates a layer's crowding. A real layer has disordered chains, domains and pinholes, and may rebuild the face, as thiolates do on Cu, Ag and Au by binding adatoms. The search started from the stated form of the head, with acidic protons free to move, so another form may be lower. No barrier to forming the layer, or to its falling apart, was calculated. The energies leave out the entropy that a gas loses on binding, and any solvent, so they don't by themselves say which density forms. ", "face": {"name": "bare Ni(111)", "made": "The slab was cut from the bulk crystal, with 4 atomic layers. The lowest 2 are held at the bulk's places. It keeps the lattice constants of r²SCAN+rVV10, and was relaxed again in each layer's own cell."}, "molecule": {"formula": "C₁₁H₂₂S", "smiles": "SCCCCCCCCCC=C", "R": "undec-10-enyl"}, "equation": "R–SH → RS* + ½ H₂", "notation": "* marks what is on the face, and a negative energy is downhill from the clean face and the gas. A tilt is from the face's normal, and the thickness runs from the clean face's highest atom to each molecule's highest, both other than H, and is averaged over the cell's molecules. The change of work function is that of the vacuum level over the face, against that under the slab. The change of moment is the whole cell's spin less the clean slab's, and is uncertain by about 0.2 μB, a third of a thiolate's.", "layers": [{"molecules_per_nm²": 5.5, "area_per_molecule_Å²": 18.2, "molecules_in_the_cell": 2, "k_points": "5×10, and 4×7 in r²SCAN+rVV10", "energy_of_the_equation_per_molecule_eV": {"rev-vdW-DF2": -2.5, "r²SCAN+rVV10": -2.67, "optB88-vdW": -2.83, "BEEF-vdW": -1.84}, "energy_per_area_in_rev-vdW-DF2_eV_per_nm²": -13.7, "change_of_work_function_eV": {"rev-vdW-DF2": -1.46, "r²SCAN+rVV10": -1.28, "optB88-vdW": -1.42, "BEEF-vdW": -1.25}, "change_of_moment_per_molecule_μB": {"rev-vdW-DF2": -0.3, "r²SCAN+rVV10": -0.3, "optB88-vdW": -0.3, "BEEF-vdW": -0.3}, "work_function_of_the_clean_slab_eV": {"rev-vdW-DF2": 5.37, "r²SCAN+rVV10": 5.02, "optB88-vdW": 5.39, "BEEF-vdW": 5.28}, "tilt_of_each_tail_degrees": [20, 21], "thickness_Å": 14.9, "gauche_bonds_within_the_cell's_tails": 0, "each_molecule's_bonds_to_the_face_Å": ["S–Ni 2.16, S–Ni 2.18, S–Ni 2.36", "S–Ni 2.17, S–Ni 2.19"], "packings_relaxed_with_the_potential": 80, "DFT's_other_packings_above_it_eV_per_molecule": [0.0, 0.13]}, {"molecules_per_nm²": 4.81, "area_per_molecule_Å²": 20.8, "molecules_in_the_cell": 1, "k_points": "8×10, and 6×7 in r²SCAN+rVV10", "energy_of_the_equation_per_molecule_eV": {"rev-vdW-DF2": -2.45, "r²SCAN+rVV10": -2.62, "optB88-vdW": -2.75, "BEEF-vdW": -1.75}, "energy_per_area_in_rev-vdW-DF2_eV_per_nm²": -11.8, "change_of_work_function_eV": {"rev-vdW-DF2": -1.76, "r²SCAN+rVV10": -1.66, "optB88-vdW": -1.72, "BEEF-vdW": -1.58}, "change_of_moment_per_molecule_μB": {"rev-vdW-DF2": -0.5, "r²SCAN+rVV10": -0.6, "optB88-vdW": -0.4, "BEEF-vdW": -0.4}, "work_function_of_the_clean_slab_eV": {"rev-vdW-DF2": 5.36, "r²SCAN+rVV10": 5.02, "optB88-vdW": 5.39, "BEEF-vdW": 5.28}, "tilt_of_each_tail_degrees": [36], "thickness_Å": 13.3, "gauche_bonds_within_the_cell's_tails": 0, "each_molecule's_bonds_to_the_face_Å": ["S–Ni 2.17, S–Ni 2.20, S–Ni 2.20"], "packings_relaxed_with_the_potential": 60, "DFT's_other_packings_above_it_eV_per_molecule": [0.01, 0.02]}, {"molecules_per_nm²": 3.85, "area_per_molecule_Å²": 26.0, "molecules_in_the_cell": 1, "k_points": "7×10, and 5×8 in r²SCAN+rVV10", "energy_of_the_equation_per_molecule_eV": {"rev-vdW-DF2": -2.47, "r²SCAN+rVV10": -2.67, "optB88-vdW": -2.78, "BEEF-vdW": -1.65}, "energy_per_area_in_rev-vdW-DF2_eV_per_nm²": -9.5, "change_of_work_function_eV": {"rev-vdW-DF2": -1.11, "r²SCAN+rVV10": -1.02, "optB88-vdW": -1.07, "BEEF-vdW": -0.93}, "change_of_moment_per_molecule_μB": {"rev-vdW-DF2": -0.3, "r²SCAN+rVV10": -0.2, "optB88-vdW": -0.3, "BEEF-vdW": -0.2}, "work_function_of_the_clean_slab_eV": {"rev-vdW-DF2": 5.37, "r²SCAN+rVV10": 5.0, "optB88-vdW": 5.39, "BEEF-vdW": 5.28}, "tilt_of_each_tail_degrees": [51], "thickness_Å": 10.9, "gauche_bonds_within_the_cell's_tails": 0, "each_molecule's_bonds_to_the_face_Å": ["S–Ni 2.18, S–Ni 2.18"], "packings_relaxed_with_the_potential": 58, "DFT's_other_packings_above_it_eV_per_molecule": [0.02, 0.05]}], "between_the_densities": {"molecules_per_nm²_with_the_lowest_energy_per_molecule": {"rev-vdW-DF2": 5.5, "r²SCAN+rVV10": 3.85, "optB88-vdW": 5.5, "BEEF-vdW": 5.5}, "one_density_is_within_0.05_eV_of_the_lowest_in_every_method": true, "energy_of_each_added_molecule_eV": {"from 3.85 to 4.81 per nm²": {"rev-vdW-DF2": -2.4, "r²SCAN+rVV10": -2.5, "optB88-vdW": -2.6, "BEEF-vdW": -2.1}, "from 4.81 to 5.50 per nm²": {"rev-vdW-DF2": -2.9, "r²SCAN+rVV10": -3.0, "optB88-vdW": -3.4, "BEEF-vdW": -2.5}}, "note": "An added molecule's energy is a small difference between two layers, which magnifies their errors several times."}, "structure_of_one_layer": {"molecules_per_nm²": 4.81, "cell_Å": [[-4.901, 0.0, 0.0], [0.0, -4.244, 0.0], [0.0, 0.0, 42.0]], "atoms_Å": ["Ni -2.45 -2.83 1.00 held", "Ni -1.23 -3.54 3.00 held", "Ni -4.91 0.00 5.01", "Ni -3.68 -0.72 6.99", "Ni 0.00 -2.83 1.00 held", "Ni -3.68 -3.54 3.00 held", "Ni -2.45 0.00 5.01", "Ni -1.23 -0.71 7.05", "Ni -1.23 -0.71 1.00 held", "Ni 0.00 -1.41 3.00 held", "Ni -3.68 -2.13 5.04", "Ni -2.49 -2.82 7.07", "Ni -3.68 -0.71 1.00 held", "Ni -2.45 -1.41 3.00 held", "Ni -1.23 -2.12 5.04", "Ni -4.86 -2.82 7.08", "S -1.20 -3.51 8.72", "C -1.07 -4.57 10.25", "C -2.44 -4.93 10.80", "C -2.31 -5.60 12.17", "C -3.65 -5.95 12.82", "C -3.48 -6.59 14.20", "C -4.79 -6.96 14.89", "C -4.58 -7.56 16.28", "C -5.87 -7.94 17.00", "C -5.60 -8.49 18.41", "C -6.85 -8.92 19.13", "C -7.29 -8.40 20.28", "H -0.48 -5.46 9.98", "H -0.49 -3.95 10.96", "H -3.05 -4.01 10.89", "H -2.95 -5.59 10.08", "H -1.70 -6.52 12.08", "H -1.75 -4.94 12.86", "H -4.26 -5.03 12.92", "H -4.22 -6.63 12.16", "H -2.91 -5.90 14.85", "H -2.85 -7.50 14.11", "H -5.42 -6.05 14.98", "H -5.36 -7.66 14.26", "H -3.94 -8.46 16.19", "H -4.01 -6.85 16.90", "H -6.43 -8.69 16.41", "H -6.53 -7.06 17.07", "H -4.92 -9.36 18.32", "H -5.07 -7.73 19.01", "H -7.42 -9.73 18.66", "H -6.75 -7.58 20.78", "H -8.20 -8.75 20.76"]}, "run_times": ["rev-vdW-DF2 relaxation of a molecule in VASP, with the learned potential PET-MAD-S choosing the steps, 4 runs (34 atoms): 273 to 756 s each on 32 vCPUs (AMD EPYC).", "single points of a molecule in VASP, in rev-vdW-DF2, optB88-vdW, BEEF-vdW (34 atoms): 406 s on 32 vCPUs (AMD EPYC).", "single points of a molecule in VASP, in r²SCAN+rVV10 (34 atoms): 473 s on 32 vCPUs (Intel Xeon).", "rev-vdW-DF2 relaxation of a molecule in VASP, with the learned potential PET-MAD-S choosing the steps (2 atoms): 160 s on 8 vCPUs (AMD EPYC).", "single points of a molecule in VASP, in rev-vdW-DF2, optB88-vdW, BEEF-vdW (2 atoms): 206 s on 8 vCPUs (AMD EPYC).", "single points of a molecule in VASP, in r²SCAN+rVV10 (2 atoms): 183 s on 8 vCPUs (AMD EPYC).", "search over packings with the learned potential PET-MAD-S and D3 (94 atoms): 360 s on 32 vCPUs (Intel Xeon).", "rev-vdW-DF2 relaxation in VASP, with the learned potential PET-MAD-S choosing the steps, 6 runs (53 to 94 atoms): 2,820 to 22,211 s each on 32 vCPUs (AMD EPYC).", "rev-vdW-DF2 relaxation in VASP, with the learned potential PET-MAD-S choosing the steps, 10 runs (16 to 49 atoms): 1,257 to 12,118 s each on 16 vCPUs (AMD EPYC, Intel Xeon).", "single points in VASP, in rev-vdW-DF2, optB88-vdW, BEEF-vdW, with spin, 8 runs (16 to 94 atoms): 2,346 to 11,716 s each on 32 vCPUs (AMD EPYC, Intel Xeon).", "single points in VASP, in r²SCAN+rVV10, with spin, 6 runs (16 to 94 atoms): 3,014 to 26,611 s each on 32 vCPUs (AMD EPYC, Intel Xeon).", "search over packings with the learned potential PET-MAD-S and D3, 2 runs (49 to 53 atoms): 173 to 292 s each on 16 vCPUs (AMD EPYC)."]}